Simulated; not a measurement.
{"formula": "NiAl2S4", "space_group": "Imma", "property": "effective masses", "method": {"name": "r²SCAN without spin–orbit coupling or phonons, as the bare bands' conductivity masses, averaged over each edge's carriers at 300 K", "program": "The DFT code and BoltzTraP2 26.3.1", "known_error": "We have no test on magnets, whose masses depend strongly on the functional."}, "notes": ["A carrier's mass is the harmonic mean over directions.", "The distance to the next band is the least at one k-point, among the states within 0.1 eV of the edge.", "The moments are held in their order, which a real crystal may have lost at 300 K. Another order, even of nearly the same energy, can halve or double a heavy mass.", "The remaining notes are on the crystal's structure and ground state.", "r²SCAN can choose the wrong magnetic order, or give one to a crystal that really has none."], "caution": "Some of these results are doubtful; see the notes after them.", "values": {"electron_mass_mₑ": 1.3, "electron_masses_by_direction_mₑ": {"along b": 1.1, "along a": 1.3, "along c": 1.7}, "electron_density_of_states_mass_mₑ": 1.2, "effective_density_of_conduction_states_at_300_K_per_cm3": 3.2e+19, "distance_to_the_next_conduction_band_of_its_spin_eV": 0.08, "hole_mass_mₑ": 0.72, "hole_masses_by_direction_mₑ": {"along b": 0.31, "along c": 1.2, "along a": 13}, "hole_density_of_states_mass_mₑ": 1.5, "effective_density_of_valence_states_at_300_K_per_cm3": 4.7e+19, "distance_to_the_next_valence_band_of_its_spin_eV": 0.24}, "structure": {"cell": {"a": 6.957, "b": 7.23, "c": 9.727}, "sites": [["Ni", "4e", 0, 0.25, 0.6376], ["Al", "4a", 0, 0, 0], ["Al", "4c", 0.25, 0.25, 0.25], ["S", "8h", 0, 0.0236, 0.2467], ["S", "8i", 0.2345, 0.25, 0.0027]], "relaxed_in": "r²SCAN", "starting_structure": "a guess, made by putting other elements into another crystal's structure, and relaxing or resizing it with learned potentials"}, "ground_state": {"method": "r²SCAN", "program": "dft", "energy_above_hull_meV_per_atom": 28, "magnetic_order": "antiferromagnetic", "kind_of_order_is_decided_in_this_method": false}, "notes_on_the_results": {"notes": ["The gap of these bands, 0.34 eV, is well under HSE06's, 1.83, but HSE06 can overstate the gaps of such compounds, so either may be the nearer.", "The real crystal may be a metal, without these band edges.", "The magnetic cell is twice as large as the crystal's primitive cell. That folds the bands, so the next band can be the same one, brought from another wavevector.", "The remaining notes are on the crystal's structure and ground state.", "The crystal's relaxation began in space group Fd-3m with 14 atoms in the primitive cell, and didn't keep that symmetry.", "The magnetic order is undecided, since the states that were compared may fill their orbitals differently.", "Without a U, the gap in r²SCAN of a compound with moments on an open d shell can be several times too narrow."]}, "run_times": {"this_property": ["r²SCAN single point with band energies, 6 runs (28 atoms, 90 k-points, spin-polarised): from 31 s (bands at 26 k-points) to 91 s (bands at 221 k-points) on 16 vCPUs (AMD EPYC), summing to 5.7 min.", "BoltzTraP2, band interpolation and Boltzmann transport (28 atoms, 14 bands, 604 irreducible k-points): 12 s on 4 vCPUs (AMD EPYC).", "Together these used 91 vCPU-minutes."]}}